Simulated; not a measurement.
{"formula": "Sr3Ga2S6", "space_group": "C2/c", "property": "dielectric response", "method": {"name": "r²SCAN perturbation theory, at 0 K", "program": "dft", "known_error": "In our tests against measurements, in r²SCAN, electronic permittivities of main-group and closed-shell compounds were typically 4% too high (65 crystals), and static ones under 20 were 4% off (85, mostly measured at room temperature)."}, "notes": ["The indices and the reflectance, at normal incidence, hold well below the gap and above the vibrations, and the polarisability is by Clausius and Mossotti's relation. A single permittivity is a mean over directions, and the single index and the reflectance follow from the mean electronic permittivity. The principal indices are listed lowest first, and the birefringence is their spread.", "Tensors have x along a and y in the plane of a and b, and a Born tensor is that of the atom at its site's listed position, with a row for each direction of the field. An element's sites are numbered in the structure's order.", "The listed frequencies are harmonic, at Γ and transverse, with each degenerate set given once. Stability away from Γ wasn't calculated.", "The remaining notes are on the crystal's structure and ground state.", "The gap in r²SCAN is typically 20 to 30% too narrow, by our tests."], "caution": "Some of these results are doubtful; see the notes after them.", "structure": {"cell": {"a": 8.843, "b": 13.969, "c": 8.815, "beta": 90.31}, "sites": [["Sr", "4e", 0, 0.032, 0.25], ["Sr", "8f", 0.0962, 0.3643, 0.0042], ["Ga", "8f", 0.1819, 0.1615, 0.569], ["S", "8f", 0.0665, 0.139, 0.9672], ["S", "8f", 0.1768, 0.4529, 0.3257], ["S", "8f", 0.2093, 0.3118, 0.6691]], "relaxed_in": "r²SCAN", "starting_structure": "a guess, made by putting other elements into another crystal's structure, and relaxing or resizing it with learned potentials"}, "values": {"static_permittivity": 12.0, "electronic_permittivity": 4.68, "ionic_permittivity": 7.34, "refractive_index": 2.16, "principal_refractive_indices": [2.125, 2.167, 2.196], "birefringence": 0.071, "reflectance_below_the_gap": 0.135, "electronic_polarisability_Å3_per_formula_unit": 35.8, "static_permittivity_tensor": [[12.4, 0, 0.2], [0, 11.4, 0], [0.2, 0, 12.2]], "electronic_permittivity_tensor": [[4.82, 0, -0.02], [0, 4.7, 0], [-0.02, 0, 4.52]], "born_charges_e": [{"site": "Sr1", "mean": 2.49, "tensor": [[2.2, 0, -0.03], [0, 2.72, 0], [-0.08, 0, 2.56]]}, {"site": "Sr2", "mean": 2.64, "tensor": [[3.01, 0.27, -0.01], [0.13, 2.37, 0.07], [0.02, 0.25, 2.55]]}, {"site": "Ga", "mean": 2.38, "tensor": [[2.59, 0.04, -0.16], [0.01, 2.49, -0.33], [-0.11, -0.35, 2.07]]}, {"site": "S1", "mean": -2.17, "tensor": [[-2.89, -0.02, -0.16], [0.17, -1.9, 0.02], [-0.12, -0.01, -1.72]]}, {"site": "S2", "mean": -2.07, "tensor": [[-2.12, 0.19, 0.09], [0.3, -2.27, 0.1], [-0.07, 0.28, -1.82]]}, {"site": "S3", "mean": -2.03, "tensor": [[-1.69, -0.25, 0.25], [-0.19, -2.06, -0.13], [0.32, -0.19, -2.35]]}], "infrared_active_frequencies_cm-1": [57, 60, 72, 84, 84, 89, 94, 107, 110, 110, 121, 121, 141, 145, 158, 182, 189, 190, 197, 206, 214, 221, 284, 301, 332, 345, 353, 356, 385, 387], "permittivity_that_each_adds": [0.35, 0.07, 0.25, 0.7, 0.22, 0.12, 0.0, 0.34, 0.26, 0.14, 0.45, 0.49, 0.71, 0.14, 0.56, 0.0, 0.54, 0.7, 0.13, 0.25, 0.0, 0.0, 0.24, 0.09, 0.15, 0.08, 0.03, 0.07, 0.21, 0.04], "other_optical_frequencies_cm-1": [54, 69, 69, 75, 81, 86, 96, 100, 101, 109, 114, 132, 137, 144, 147, 151, 158, 162, 169, 190, 192, 194, 201, 214, 224, 280, 289, 350, 352, 365, 376, 379, 386], "highest_polar_longitudinal_frequency_cm-1": 419}, "ground_state": {"method": "r²SCAN", "program": "dft", "energy_above_hull_meV_per_atom": 52, "magnetic_order": "none"}, "notes_on_the_results": {"notes": ["The k-mesh may be coarse for the vibrations. It wasn't refined further, since a small error in their forces would change the static permittivity by under 4%.", "Of the 7.34 that the ions add to the mean permittivity, 0.71 comes from the vibration at 141 cm⁻¹ (kinetic energy 66% S and 28% Sr), 0.70 from that at 84 cm⁻¹ (79% Sr and 14% S) and 0.70 from that at 190 cm⁻¹ (83% S and 11% Ga). The lowest vibration that adds 0.1 or more is at 57 cm⁻¹ (77% Sr and 14% S), and adds 0.35. The polar vibrations' mean frequency, weighted by what each adds and taken over inverse squares, is 114 cm⁻¹.", "The lowest optical vibration's kinetic energy is 75% Sr, 15% S and 10% Ga, and the highest one's 69% S and 30% Ga.", "The structure's symmetry forbids piezoelectricity."]}, "run_times": {"this_property": ["r²SCAN DFPT Γ-point phonons, permittivity and Born charges with their ground state (22 atoms, 16 k-points, further k-points of its own for the field's response): 44 s on 16 vCPUs (AMD EPYC)."]}}